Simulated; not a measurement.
{"film": "amorphous In₂O₃", "defect": "an oxygen vacancy", "series": "Oxygen vacancies in amorphous In₂O₃, from site to site", "method": "Plane-wave PAW DFT in our DFT code, at the one k-point (¼, ¼, ¼) and at the film's own fixed lattice. r²SCAN found the structures, with the middle of a smooth cutoff at 330 eV in the searches and then at 540 eV. HSE06, DD-PBE0 and HISS are single points at those structures, at 510 eV. DD-PBE0 has 1/ε∞ = 0.243 of exact exchange, by the film's calculated ε∞, and HISS is a double range-separated hybrid. An even number of electrons was relaxed without spin, and then tested for a lower magnetic state in r²SCAN, but in the hybrids only at saddles with a narrow gap. \"HSE06, relaxed\" is no single point, but has each structure converged again in HSE06. At each charge DFT relaxed starting structures about the site, and for a full shell that stayed there a learned potential proposed more. The lowest form at the site was taken, which needn't be the lowest in the cell. Where hops were searched, it then settled, step by step, into any lower minimum that it reaches with its electrons kept, either over less than 0.2 eV or, if that minimum is no hop away, by a way no higher than its lowest hop. Values are for the settled form unless they say otherwise. A vacancy lies at that O site of the perfect film which is left over when all O are matched to those by the least movement, so it can move while trapped electrons stay on some of the same metals. An ionised one often settles at another site, and its main level then includes that move. Annealing, which wasn't done, would let an ionised one find lower sites and the glass close up further about it, and so raise its levels. A hop moves an O or H by over 1.5 Å to another site, or changes what an H is bonded to. It keeps any trapped electrons at every minimum and saddle on its way, and in r²SCAN has a barrier back of at least 0.15 eV. Its barrier is r²SCAN's highest saddle over the start, with no zero-point energy or correction for images. Where it has several, those within 0.1 eV of that one were tested too, and some lower ones, as where its prefactor is large. Its rate adds the waiting time over any of them that lengthens the wait by a quarter or more in some method. An untested one may still be the slowest. A rate is along that one way, and counts no time in any minimum but the start. A hop's end may fall further. A single hop may be undone, so these aren't the activation energies of diffusion. Climbing-image nudged elastic bands (NEBs) ran towards the likeliest neighbouring minima. A saddle was sought at each hump, and any that converged was relaxed down both sides, until saddles, or NEBs with no hump, joined the two ends, or a few rounds had run. The lowest hops found are given, with each sort of end in turn. Rates are from harmonic transition-state theory with quantum modes and no thermal expansion, times Skodje and Truhlar's tunnelling factor for a parabolic barrier. A prefactor is one saddle's rate divided by exp(−barrier/kT), so it includes the zero-point energy, which the barrier leaves out. Every method's rate has r²SCAN's prefactor, in which any other mode within 15 cm⁻¹ of zero counts as 15. The modes are the whole cell's, at the lower cutoff. Structures and charges are r²SCAN's. In, Ga and Zn count as bonded to O within 2.65, 2.35 and 2.5 Å, and to H within 2.45, 2.2 and 2.25. A bond to O is broken or made if it passes that by 0.15 Å on both sides. Coordinates are in Å from the O, the vacant site, the H or the middle of two H.", "film's_making": "The film is modelled by 7 cubic, periodic and stoichiometric cells of 180 atoms, with no surface and no hydrogen of their own. A learned potential cooled each from a melt, at 30 K/ps from 1,900 to 700 K, at no pressure. Most compositions were cooled more slowly, but those like this one then tend to crystallise. 5 more of this film's cells were dropped for beginning to crystallise. r²SCAN relaxed the cells to zero pressure, though a cube keeps a shear stress of about 1 GPa, and aged them: it put a vacancy (neutral, and +2) or a proton at each O, or a hydride beside each metal atom, relaxed, undid that and relaxed again, and kept any form that was over 0.04 eV lower with no O–O or metal–metal bond. A wider search can still find lower ones. A sputtered or ALD film isn't made so, and its structure may differ.", "known_errors": "At 34 sites r²SCAN's search was repeated with twice the effort and another seed. Of their 50 lowest barriers, 37 stayed within 0.05 eV. The rest moved by a median of 24%, and three several-fold, mostly as the defect began in another form. At the full cutoff and with opposite finite differences, 12 hops' r²SCAN prefactors moved by 0.08 of a decade (root mean square; 20%), but the harmonic approximation itself wasn't tested. Converged again in cells eight times as large, in r²SCAN at the lower cutoff, 61 barriers moved by 0.10 eV (root mean square; 12% of their mean), and most where the defect rearranges the film widely. Nine more had saddles whose filled level lay over r²SCAN's conduction edge or within 0.3 eV of it, and at least four of those ionised. Even with their electrons kept at the defect, the nine fell by 25% on average (17% in HSE06 at those structures), and two by over 75%. At the same structures, 31 r²SCAN barriers differed in VASP by 0.05 eV (root mean square; 6%). Against the RPA at the same structures, 36 barriers of defects with H were on average 12% lower in r²SCAN, and 7 to 8% in HSE06 and DD-PBE0, while HISS's scattered by 12%. For 24 of bare vacancies, the root mean square difference was 5% in HSE06 and DD-PBE0, 10% in r²SCAN and 14% in HISS. ", "lab_check": "We found no measured barrier or rate that is known to be this defect's, so these values are unchecked. Models of films' anneals and transistors' drift that were built on like calculations have missed their tests against measurements.", "cell": {"atoms": "In72 O108", "side_Å": 13.43, "film's_density_g/cm³": 6.77}, "site": "cell 5, site 153 (In4), an O that was chosen at random, apart from its cell's others", "charges": [{"charge": "+2", "start": {"vacant_O_site_in_the_perfect_film": {"its_metals_(and_how_many_O_each_has)": "In at 2.17 Å (6 O), In at 2.18 Å (6 O), In at 2.29 Å (6 O), In at 2.37 Å (6 O)", "Bader_charge_e": -1.29, "electron's_potential_energy_over_the_mean_at_O_eV": 0.49}}, "search": "11 relaxations at neighbouring places, 10 NEBs and 7 saddles", "hops": [{"hop": "the vacancy moves", "saddles_on_the_way": 1, "at_the_highest": "a rearrangement on the way", "film's_change": {"furthest_move": "O by 2.28 Å", "move_over_0.5_Å": "3 O", "bonds_broken": "5 In–O", "bonds_made": "4 In–O"}, "saddle": {"its_unstable_mode_moves_most": "O", "moving_O's_metals": "In at 1.93 Å (4 O), In at 2.06 Å (5 O), In at 2.08 Å (6 O)", "atoms_within_3.5_Å_of_the_moving_O_xyz": "O 0.00 0.00 0.00; In -0.07 -0.16 -1.92; In 1.03 1.60 0.79; In -1.33 -0.65 1.46; O -0.55 1.19 2.31; O 0.31 -1.74 2.42; O 2.80 1.32 -0.51; O 0.10 3.16 -0.09; O -2.36 -2.16 0.23; O 1.82 -0.89 -2.53; O -3.11 0.50 0.97; O -0.89 -1.95 -2.55; O 2.93 -1.66 0.89", "imaginary_wavenumber_cm⁻¹": 35}, "end": {"metals_about_the_emptied_site": "In3"}, "end_over_the_start_eV": {"r²SCAN": 0.51, "HSE06": 0.46, "DD-PBE0": 0.47, "HISS": 0.43, "HSE06, relaxed": 0.47}, "barrier_eV": {"r²SCAN": 0.76, "HSE06": 0.64, "DD-PBE0": 0.65, "HISS": 0.5}, "barrier's_range_across_methods": {"eV": 0.26, "percent_of_their_mean": 41}, "zero-point_change_eV": 0.02, "rates": {"100 °C": {"prefactor_THz": 2.6, "log10_of_the_rate_per_second": {"r²SCAN": 2.1, "HSE06": 3.8, "DD-PBE0": 3.6, "HISS": 5.6}, "range_in_decades": 3.5}, "250 °C": {"prefactor_THz": 3.1, "log10_of_the_rate_per_second": {"r²SCAN": 5.1, "HSE06": 6.3, "DD-PBE0": 6.2, "HISS": 7.6}, "range_in_decades": 2.5}, "400 °C": {"prefactor_THz": 3.3, "log10_of_the_rate_per_second": {"r²SCAN": 6.8, "HSE06": 7.7, "DD-PBE0": 7.7, "HISS": 8.8}, "range_in_decades": 2.0}}, "notes": ["At the saddle, a run in relaxed HSE06 failed."]}, {"hop": "the vacancy moves", "saddles_on_the_way": 1, "film's_change": {"furthest_move": "O by 2.31 Å", "move_over_0.5_Å": "3 O", "bonds_broken": "2 In–O", "bonds_made": "2 In–O"}, "saddle": {"its_unstable_mode_moves_most": "O", "moving_O's_metals": "In at 2.04 Å (5 O), In at 2.07 Å (6 O), In at 2.29 Å (7 O)", "atoms_within_3.5_Å_of_the_moving_O_xyz": "O 0.00 0.00 0.00; In 0.66 1.81 -0.66; In -1.41 -1.31 0.75; In 1.52 -1.31 -1.11; O 0.45 -2.48 0.37; O 2.49 0.46 -0.33; In 2.22 0.71 1.72; O -1.20 2.82 0.14; O -3.03 0.13 0.55; O -2.09 -1.86 -1.40; O 0.70 -0.22 -3.10; O 1.39 2.72 1.07; O -1.32 -1.06 3.02", "imaginary_wavenumber_cm⁻¹": 106}, "end": {"metals_about_the_emptied_site": "In4"}, "end_over_the_start_eV": {"r²SCAN": 0.53, "HSE06": 0.49, "DD-PBE0": 0.49, "HISS": 0.47, "HSE06, relaxed": 0.48}, "barrier_eV": {"r²SCAN": 0.8, "HSE06": 0.73, "DD-PBE0": 0.74, "HISS": 0.68, "HSE06, relaxed": 0.73}, "barrier's_range_across_methods": {"eV": 0.12, "percent_of_their_mean": 17}, "zero-point_change_eV": 0.01, "rates": {"100 °C": {"prefactor_THz": 4.5, "log10_of_the_rate_per_second": {"r²SCAN": 1.8, "HSE06": 2.8, "DD-PBE0": 2.7, "HISS": 3.5, "HSE06, relaxed": 2.8}, "range_in_decades": 1.6}, "250 °C": {"prefactor_THz": 5.1, "log10_of_the_rate_per_second": {"r²SCAN": 5.0, "HSE06": 5.7, "DD-PBE0": 5.6, "HISS": 6.2, "HSE06, relaxed": 5.7}, "range_in_decades": 1.2}, "400 °C": {"prefactor_THz": 5.4, "log10_of_the_rate_per_second": {"r²SCAN": 6.7, "HSE06": 7.3, "DD-PBE0": 7.2, "HISS": 7.7, "HSE06, relaxed": 7.3}, "range_in_decades": 0.9}}}, {"hop": "the vacancy moves", "saddles_on_the_way": 2, "film's_change": {"furthest_move": "O by 1.84 Å", "move_over_0.5_Å": "5 O", "bonds_broken": "4 In–O", "bonds_made": "4 In–O"}, "saddle": {"its_unstable_mode_moves_most": "O", "moving_O's_metals": "In at 2.11 Å (5 O), In at 2.15 Å (6 O), In at 2.32 Å (6 O), In at 2.64 Å (6 O)", "atoms_within_3.5_Å_of_the_moving_O_xyz": "O 0.00 0.00 0.00; In 0.90 -0.53 -1.83; In -0.36 -1.80 1.13; In 0.02 2.28 -0.44; In 2.17 0.16 1.49; O 0.72 -2.46 -0.83; O 1.50 1.49 -1.73; O -0.88 0.18 2.62; O 1.16 2.11 1.41; O -1.74 1.93 -1.71; O 1.20 -1.49 2.56; In -2.92 0.16 -1.31", "imaginary_wavenumber_cm⁻¹": 153}, "end": {"metals_about_the_emptied_site": "In4"}, "end_over_the_start_eV": {"r²SCAN": 0.9, "HSE06": 0.92, "DD-PBE0": 0.92, "HISS": 0.93}, "barrier_eV": {"r²SCAN": 1.16, "HSE06": 1.26, "DD-PBE0": 1.25, "HISS": 1.39, "HSE06, relaxed": 1.25}, "barrier's_range_across_methods": {"eV": 0.23, "percent_of_their_mean": 18}, "zero-point_change_eV": -0.05, "rates": {"100 °C": {"prefactor_THz": 160.0, "log10_of_the_rate_per_second": {"r²SCAN": -1.4, "HSE06": -2.8, "DD-PBE0": -2.7, "HISS": -4.5, "HSE06, relaxed": -2.7}, "range_in_decades": 3.1}, "250 °C": {"prefactor_THz": 140.0, "log10_of_the_rate_per_second": {"r²SCAN": 3.0, "HSE06": 2.0, "DD-PBE0": 2.1, "HISS": 0.8, "HSE06, relaxed": 2.1}, "range_in_decades": 2.2}, "400 °C": {"prefactor_THz": 140.0, "log10_of_the_rate_per_second": {"r²SCAN": 5.5, "HSE06": 4.7, "DD-PBE0": 4.7, "HISS": 3.7, "HSE06, relaxed": 4.8}, "range_in_decades": 1.7}}, "notes": ["At the end, relaxing in HSE06 led to another structure, with a move of 0.7 Å, so that has no value."]}]}], "note_on_the_runs": "A run of rough relaxations has up to four, with the time of all and the steps of the longest.", "run_times": ["rough r²SCAN relaxations of a search, in our DFT code, 3 runs (179 atoms): 259 to 436 s each on 8 vCPUs (AMD EPYC).", "rough r²SCAN bands, with their saddles and descents, in our DFT code, 10 runs (179 atoms): 268 to 1,402 s each on 8 vCPUs (AMD EPYC).", "r²SCAN saddle search and single point, in our DFT code, 3 runs (179 atoms): 375 to 696 s each on 8 vCPUs (AMD EPYC).", "single points in HSE06, DD-PBE0, HISS, with the search for lower states, in our DFT code, 6 runs (179 atoms): 39 to 59 s each on one H200.", "r²SCAN relaxation and single point, in our DFT code, 3 runs (179 atoms): 299 to 334 s each on 8 vCPUs (AMD EPYC).", "HSE06 relaxation and single point, in our DFT code, 3 runs (179 atoms): 23 to 24 s each on one H200.", "the whole cell's rough r²SCAN force constants, by finite differences, in our DFT code, 4 runs (179 atoms): 214 to 236 s each on one H200.", "HSE06 saddle search and single point, in our DFT code, 2 runs (179 atoms): 34 to 42 s each on one H200."]}